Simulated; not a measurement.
{"material": "amorphous As₃₂S₆₈", "family": "chalcogenide glasses", "design": {"Ge": 0, "As": 32, "Sb": 0, "Si": 0, "Ga": 0, "chalcogens": {"S": 100}}, "nominal_atomic_percent": {"As": 32, "S": 68.0}, "method": "One small cell of this glass, which a learned potential quenched from the melt. r²SCAN-D3 in the DFT code relaxed the atoms without spin, in a cell whose volume the potential had set, and HSE06 was run on the result. A gap lies between a cell's highest filled and lowest empty levels at Γ. The gap without tail states leaves about four orbitals per hundred atoms out of each band. The formation energy is from the elements' crystals, with no correction. The quench is many orders of magnitude faster than any real melt's, and the glass has no hydrogen or pores, so a deposited film may be denser or lighter. This composition may crystallise or unmix when it is really melted. In tests r²SCAN-D3 lowered the potential's resting cells by 20 to 75 meV/atom, so the potential's structures are approximate.", "check_against_measurements": "None of these values has been checked against measurements.", "atoms_in_the_cell": {"As": 26, "S": 55}, "shows_crystalline_order": false, "formation_energy_ev_per_atom": -0.035, "r2scan_gap_ev": 1.505, "r2scan_gap_without_tail_states_ev": 2.124, "hse06_gap_ev": 2.118, "hse06_gap_without_tail_states_ev": 2.791, "relaxation": {"converged": true, "steps": 23, "energy_change_ev": -2.216, "largest_force_left_ev_per_angstrom": 0.047}, "structure_from_the_learned_potential": {"cubic_cell_side_angstrom": 13.04, "positions_angstrom": {"As": [[11.995, 0.442, 5.063], [4.228, 6.755, 6.241], [4.052, 2.857, 10.286], [0.509, 7.312, 9.063], [1.247, 11.914, 3.502], [9.115, 3.575, 11.768], [2.546, 7.943, 2.193], [3.524, 1.468, 2.433], [11.762, 2.903, 1.08], [10.516, 8.202, 9.035], [5.952, 2.335, 0.043], [6.605, 5.273, 9.942], [4.613, 10.533, 9.464], [8.578, 1.329, 7.308], [7.673, 3.493, 4.66], [10.35, 1.956, 10.21], [5.5, 8.837, 11.945], [8.616, 10.923, 8.071], [11.874, 12.894, 0.397], [9.629, 6.785, 1.6], [2.213, 6.093, 12.125], [1.618, 0.846, 7.308], [2.376, 12.891, 10.625], [5.821, 0.681, 4.915], [8.59, 9.41, 0.205], [2.094, 3.725, 5.561]], "S": [[5.69, 2.114, 2.304], [8.495, 4.99, 6.204], [7.088, 10.943, 6.36], [4.566, 8.299, 9.954], [2.362, 10.926, 9.49], [9.873, 9.291, 7.145], [7.651, 7.864, 1.595], [6.57, 4.563, 0.377], [1.212, 5.818, 5.65], [3.916, 12.502, 1.441], [3.788, 2.58, 12.582], [6.33, 3.032, 9.939], [0.738, 0.881, 9.393], [5.603, 5.652, 12.026], [8.46, 0.638, 10.463], [12.348, 7.206, 3.528], [12.383, 10.77, 2.981], [2.536, 9.407, 5.169], [10.347, 7.644, 3.623], [4.281, 10.094, 4.285], [10.011, 2.874, 8.197], [10.556, 8.255, 0.143], [11.648, 6.483, 8.098], [9.122, 12.06, 11.517], [9.073, 1.764, 5.119], [3.75, 6.006, 2.372], [3.58, 0.709, 4.626], [3.487, 5.698, 8.146], [3.315, 3.765, 7.531], [0.23, 6.274, 11.059], [11.163, 12.024, 11.404], [0.396, 2.65, 6.642], [5.909, 2.751, 5.869], [12.463, 9.265, 9.515], [0.363, 0.943, 3.331], [9.986, 12.592, 7.354], [2.018, 11.725, 1.32], [0.964, 5.156, 0.785], [10.183, 1.252, 0.99], [12.497, 5.44, 4.594], [10.915, 11.709, 4.038], [3.24, 8.696, 6.952], [4.5, 9.066, 2.512], [2.46, 8.213, 12.954], [7.682, 8.727, 11.268], [11.006, 4.451, 12.599], [2.305, 4.558, 2.202], [5.125, 11.064, 11.609], [5.83, 12.491, 6.906], [7.501, 6.648, 5.492], [4.225, 0.703, 9.615], [6.33, 7.306, 7.009], [8.792, 5.397, 10.503], [0.324, 12.212, 6.383], [0.059, 1.652, 12.775]]}}, "structure_relaxed_by_dft": {"cubic_cell_side_angstrom": 13.04, "positions_angstrom": {"As": [[12.013, 0.034, 4.928], [4.525, 6.542, 6.242], [3.722, 2.843, 10.391], [0.435, 7.72, 8.922], [1.534, 11.824, 3.326], [8.968, 3.33, 11.675], [2.659, 8.288, 1.854], [3.462, 1.607, 2.524], [11.731, 3.138, 0.929], [10.426, 8.435, 9.157], [5.782, 2.61, 0.174], [6.394, 5.192, 9.866], [4.892, 10.61, 9.551], [8.846, 1.274, 7.17], [7.987, 3.427, 4.517], [10.286, 1.703, 10.26], [5.687, 8.895, 12.107], [8.424, 10.954, 7.933], [11.714, 0.014, 0.696], [9.985, 6.896, 2.025], [2.067, 6.351, 11.98], [1.49, 0.353, 7.316], [2.15, 12.555, 10.58], [5.874, 0.773, 4.955], [8.703, 9.465, 0.683], [1.816, 3.498, 5.601]], "S": [[5.436, 2.671, 2.452], [8.875, 5.0, 5.887], [6.869, 10.879, 6.242], [5.11, 8.361, 9.972], [2.603, 10.764, 9.258], [9.6, 9.194, 7.176], [7.897, 7.755, 2.014], [6.573, 4.82, 0.282], [0.787, 5.397, 6.294], [4.181, 12.7, 1.573], [3.629, 2.946, 12.678], [5.966, 2.959, 10.058], [0.453, 0.321, 9.343], [5.505, 5.795, 11.927], [8.356, 0.448, 10.167], [12.567, 6.959, 3.762], [12.849, 10.398, 2.832], [2.822, 9.196, 5.121], [10.747, 7.849, 3.982], [4.188, 10.221, 3.959], [10.272, 2.67, 8.226], [10.699, 8.412, 0.467], [11.572, 6.797, 8.083], [8.557, 12.675, 12.05], [9.461, 1.809, 5.034], [3.524, 6.157, 1.929], [3.627, 0.993, 4.752], [3.487, 5.427, 7.974], [3.455, 3.525, 7.239], [0.144, 6.448, 10.819], [10.363, 11.766, 12.197], [0.302, 2.192, 6.71], [6.264, 2.835, 5.862], [12.365, 9.631, 9.422], [0.417, 0.779, 3.309], [10.021, 12.374, 7.143], [2.328, 11.873, 1.166], [0.608, 5.741, 0.603], [10.153, 1.513, 1.33], [12.397, 5.177, 4.813], [11.196, 11.382, 3.611], [3.628, 8.535, 6.879], [4.785, 8.998, 2.408], [2.41, 8.556, 12.661], [7.92, 8.861, 11.672], [10.638, 4.548, 12.592], [1.839, 5.011, 2.122], [5.136, 11.118, 11.723], [5.672, 12.456, 6.81], [7.77, 6.637, 5.342], [3.958, 0.676, 9.758], [6.608, 7.125, 6.952], [8.584, 5.026, 10.198], [0.325, 11.767, 6.194], [12.806, 1.674, 12.592]]}}, "run_times": ["a learned potential's quench at 0.5 K/ps in LAMMPS, 4 melts to a run, 4 runs (400 atoms): 6,126 to 6,547 s each on 4 vCPUs (AMD EPYC).", "a learned potential's quench of 6 small cells in LAMMPS (81 atoms): 307 s on 4 vCPUs (AMD EPYC).", "r²SCAN-D3 relaxation, 6 runs (81 to 82 atoms): 85 to 396 s each on 16 vCPUs (AMD EPYC, Intel Xeon).", "r²SCAN-D3 single point, 6 runs (81 to 82 atoms): 8 to 26 s each on 16 vCPUs (AMD EPYC, Intel Xeon).", "HSE06 single point, 6 runs (81 to 82 atoms): 21 to 49 s each on 16 vCPUs (AMD EPYC, Intel Xeon)."]}